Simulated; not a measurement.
{"series": "Adsorption of C2H6 on H-ended Si", "what_changes": "the face", "about": "These values are gathered from the members' own records, and the series may have further members that aren't given here. A pair of members is compared in the methods that have both. The methods disagree on it if two put it in opposite orders, each by more than any stated margin, and it's otherwise too close to tell if one is within that margin. Signs are counted likewise. A percentage is null where the mean size is within the margin. Agreement between methods doesn't show that they're right.", "quantities": [{"quantity": "adsorption energy, in eV", "methods_and_checks": ["Plane-wave PAW DFT, with one adsorbate in a periodic slab's cell. A learned potential proposed the poses, r²SCAN+rVV10 relaxed the best, and the other functionals took its lowest structure, which they relaxed again on metals and left as it was elsewhere, so another form may be lower in them. Each value is for the lowest structure found in which the adsorbate stays whole, counted from the clean slab and the free adsorbate, and is negative for binding. A member that reacted in every start, or in effect in its lowest structure, is missing. Reactions weren't searched for and no barrier was calculated, so a member with no remark on a lower product may be only metastable too. Members can also differ in their cell, as each one's coverage shows, and unlike surfaces in their slab's thickness and in how fully they're ended."], "members": [{"member": "Si(100)-(2×1), with one H on each dimer atom", "note": "0.8 per nm²; no bond to the surface; its class is unchecked against measurements", "r²SCAN+rVV10": -0.18, "rev-vdW-DF2": -0.18, "RPBE-D3": -0.19, "HSE06-D3": -0.23, "ωB97M-V": -0.23}, {"member": "Si(110), with one H on each top Si atom", "note": "0.8 per nm²; no bond to the surface; its class is unchecked against measurements", "r²SCAN+rVV10": -0.17, "rev-vdW-DF2": -0.17, "RPBE-D3": -0.18, "HSE06-D3": -0.2, "ωB97M-V": -0.21}, {"member": "Si(111), with one H on each top Si atom", "note": "0.9 per nm²; no bond to the surface; its class is unchecked against measurements", "r²SCAN+rVV10": -0.14, "rev-vdW-DF2": -0.16, "RPBE-D3": -0.17, "HSE06-D3": -0.2, "ωB97M-V": -0.19}], "agreement": {"margin": 0.05, "all methods": {"on_each_member's_sign": {"agree": 3, "disagree": 0}, "on_each_pair's_order": {"agree": 0, "disagree": 0, "too_close_to_tell": 3}}, "rev-vdW-DF2 against r²SCAN+rVV10": {"on_each_member's_sign": {"agree": 3, "disagree": 0}, "on_each_pair's_order": {"agree": 0, "disagree": 0, "too_close_to_tell": 3}, "mean_difference": -0.00667, "mean_absolute_difference_as_percent_of_the_mean_size": 4.1, "mean_absolute_difference_in_changes_between_members_as_percent_of_their_mean_size": null}, "RPBE-D3 against r²SCAN+rVV10": {"on_each_member's_sign": {"agree": 3, "disagree": 0}, "on_each_pair's_order": {"agree": 0, "disagree": 0, "too_close_to_tell": 3}, "mean_difference": -0.0167, "mean_absolute_difference_as_percent_of_the_mean_size": 10.2, "mean_absolute_difference_in_changes_between_members_as_percent_of_their_mean_size": null}, "HSE06-D3 against r²SCAN+rVV10": {"on_each_member's_sign": {"agree": 3, "disagree": 0}, "on_each_pair's_order": {"agree": 0, "disagree": 0, "too_close_to_tell": 3}, "mean_difference": -0.0467, "mean_absolute_difference_as_percent_of_the_mean_size": 28.6, "mean_absolute_difference_in_changes_between_members_as_percent_of_their_mean_size": null}, "ωB97M-V against r²SCAN+rVV10": {"on_each_member's_sign": {"agree": 3, "disagree": 0}, "on_each_pair's_order": {"agree": 0, "disagree": 0, "too_close_to_tell": 3}, "mean_difference": -0.0467, "mean_absolute_difference_as_percent_of_the_mean_size": 28.6, "mean_absolute_difference_in_changes_between_members_as_percent_of_their_mean_size": null}}}]}